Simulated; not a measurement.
{"formula": "Cu15Ta3Nb2S20", "space_group": "P-42m", "property": "elastic stiffness", "method": {"name": "r²SCAN, from the stresses under strains of about 1% with the atoms relaxed, at 0 K", "program": "dft", "known_error": "In our tests of r²SCAN on semiconductors and insulators without moments, the bulk modulus was typically 6% from the measured one (167 crystals), and the shear modulus 4%, mostly too high (57)."}, "notes": ["The constants are the independent ones, in Voigt's notation, with x along a and y in the plane of a and b.", "The first three moduli are a polycrystal's, as Hill's means of Reuss's and Voigt's bounds, and they give the sound speeds and the Debye temperature. The hydrostatic bulk modulus is a single crystal's, in the limit of zero pressure. The minimum conductivity is Cahill's estimate of what vibrations alone would carry in the same solid fully disordered, at high temperature, and isn't the crystal's.", "An elastically stable crystal can still have unstable vibrations.", "The values leave out spin–orbit coupling.", "The remaining notes are on the crystal's structure and ground state.", "r²SCAN puts Cu's and Ag's filled d levels too high, so such a compound's gap is typically 0.6 to 1.1 eV too narrow, and can close."], "structure": {"cell": {"a": 5.49, "c": 27.449}, "sites": [["Cu", "1a", 0, 0, 0], ["Cu", "2f", 0.5, 0, 0.5], ["Cu", "2g", 0, 0, 0.1996], ["Cu", "2g", 0, 0, 0.3999], ["Cu", "4m", 0, 0.5, 0.0999], ["Cu", "4m", 0, 0.5, 0.2999], ["Ta", "1c", 0, 0, 0.5], ["Ta", "2g", 0, 0, 0.2998], ["Nb", "2g", 0, 0, 0.0999], ["S", "4n", 0.2431, 0.2431, 0.0513], ["S", "4n", 0.2425, 0.2425, 0.2513], ["S", "4n", 0.2425, 0.2425, 0.4515], ["S", "4n", 0.2425, 0.2425, 0.6516], ["S", "4n", 0.243, 0.243, 0.8515]], "relaxed_in": "r²SCAN", "starting_structure": "a guess, made by putting other elements into another crystal's structure, and relaxing or resizing it with learned potentials"}, "values": {"bulk_modulus_GPa": 42.7, "shear_modulus_GPa": 27.2, "young_modulus_GPa": 67.2, "poisson_ratio": 0.24, "elastically_stable": true, "elastic_constants_GPa": {"C11": 98.7, "C12": 14.7, "C13": 14.7, "C33": 98.7, "C44": 20.2, "C66": 20.2}, "density_g_per_cm3": 4.66, "hydrostatic_bulk_modulus_GPa": 42.7, "bulk_modulus_bounds_GPa": [42.7, 42.7], "shear_modulus_bounds_GPa": [25.4, 28.9], "universal_anisotropy_index": 0.69, "bulk_over_shear_modulus": 1.57, "young_moduli_along_x_y_z_GPa": [94.9, 94.9, 94.9], "linear_compressibilities_along_x_y_z_per_TPa": [7.81, 7.81, 7.81], "longitudinal_sound_speed_km_per_s": 4.11, "transverse_sound_speed_km_per_s": 2.41, "mean_sound_speed_km_per_s": 2.68, "debye_temperature_K": 290, "minimum_lattice_thermal_conductivity_W_per_m_K": 0.66}, "ground_state": {"method": "r²SCAN", "program": "dft", "energy_above_hull_meV_per_atom": 0, "magnetic_order": "none"}, "run_times": {"this_property": ["r²SCAN relaxation in a fixed cell for the elastic constants, 5 runs (40 atoms, 32 k-points): from 17 s (2 steps) to 3.0 min (5 steps) on 16 vCPUs, summing to 8.6 min."]}}